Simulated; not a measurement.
{"material": "I4/mcm CuAl₂(211) on P4₂/m La₂Pd₂O₅(110)", "family": "metals on semiconductors and insulators", "design": {"substrate": "La2Pd2O5", "film": "CuAl2", "fit": 1}, "method": "One abrupt interface between two stoichiometric slabs in vacuum, at 0 K, with the film strained to the substrate. Indices are on the axes of each space group's standard setting. Each crystal was relaxed beforehand in r²SCAN+rVV10 in VASP. The learned potential PET-MAD ranked its faces and endings, and with D3 chose the arrangement, and but for magnetic metals and some other magnets set the film's thinning and inner displacements and each slab's far face, which DFT holds as they are. r²SCAN+rVV10 in our DFT code (PAW, 480 eV, dipole correction) relaxed up to 6 Å on each side of the interface, and the same atoms of each slab alone, for up to three pairs of endings. The values are those of the pair with the highest work of separation less the cost of its two cuts, which is the potential's less what the bare slabs gain in DFT. Band edges are those of the unstrained bulk crystals in HSE06, plus any spin–orbit shift from r²SCAN in VASP, lined up by the atoms' potentials in each slab's middle, and followed to the interface along any field there.", "check_against_measurements": {"summary": "The barriers were compared with published measurements on 249 pairs, whatever face was measured and with a pair's two barriers related by its measured gap, and were 0.45 eV off for electrons and 0.53 for holes (root mean square), with the largest misses on wide gaps. Their differences between two substrates under one metal beat predicting none, though for electrons only narrowly without the gaps of over 5 eV, but those between two metals on one substrate didn't: they were 0.44 eV off against 0.38, though 70% of those measured at 0.2 eV or more had the right sign. The works were compared with those of 62 pairs, mostly from liquid drops on ceramics or glass and then raised by 28% (the median by which the solid metals' calculated surface energies exceed their liquids' measured surface tensions), and were 0.76 J/m² too high on average, most of all on nitrides, SiC and diamond, and their differences were worse than predicting none (1.04 against 0.54 J/m²). The dipole is unchecked. Where two metals' barriers were calculated to differ by 0.65 eV or more, the measured difference was typically a third of that, so a ranking of metals is the calculation's, and may not hold in real contacts. The 25 electron barriers that were calculated at 0.6 eV or less, with 1.5 eV or more for holes, were 0.5 eV too low on average. About a fifth of the library was added after this comparison: most of its magnets, ordered alloys and semimetals, every crystal of over 24 atoms, and those with Pr, Nd or a noble gas. Eleven electron barriers with those metals, seven of them Cr's, were then 0.77 eV off, or 0.43 without Cr on BN, which was 2.2 eV too low. Three more were stopped unfinished.", "properties": {"electron barrier": {"bar": "missed, with an error in a change of substrate of 0.63 eV, against a bar of 0.40 and 1.31 for predicting no change", "least_change_taken_as_resolved": "0.65 eV"}, "hole barrier": {"bar": "missed, with an error in a change of substrate of 0.80 eV, against a bar of 0.40 and 1.71 for predicting no change", "least_change_taken_as_resolved": "0.8 eV"}}, "failed": {"a barrier's change between two metals on one substrate": "an error of 0.44 eV, against a bar of 0.40 and 0.38 for predicting no change", "work of separation": "an error in a change of 1.04 J/m², against a bar of 0.45 and 0.54 for predicting no change"}}, "known_limit": "Against measurements of liquid metals on crystals with a gap, this method's works of separation did worse than predicting no change. They are those of ideal, clean faces, and can be many times the measured ones, above all on diamond, SiC and nitrides.", "warnings": ["Nothing tests how far the two crystals would react in time, or whether this interface could be grown. Other faces, endings or oxygen contents can give very different values."], "caution": "Some of these results are doubtful; see the notes after them.", "substrate": {"formula": "La2Pd2O5", "space_group": "P4_2/m", "lattice_lengths_A": [6.678, 6.678, 5.611], "face": "(110)", "cells_in_the_ending": 1, "outer_planes_before_relaxing": "LaO₂, Pd at 0.5 Å, LaO₂ at 1.0 Å, Pd at 1.4 Å", "on_the_relaxed_bare_face": "each element's outermost atom lies at a depth of 0.0 Å for O, 0.2 Å for La and 0.4 Å for Pd", "hse06_gap_eV": 2.86, "r2scan_rvv10_gap_without_spin_orbit_coupling_eV": 1.48, "spin_orbit_coupling_included": true, "bare_ionisation_energy_eV": 4.85, "bare_electron_affinity_eV": 1.99}, "film": {"formula": "CuAl2", "space_group": "I4/mcm", "lattice_lengths_A": [5.99, 5.99, 4.791], "face": "(211)", "cells_in_the_ending": 1, "outer_planes_before_relaxing": "CuAl, Al₂ at 0.6 Å, CuAl at 1.1 Å, CuAl at 2.4 Å", "on_the_relaxed_bare_face": "each element's outermost atom lies at a depth of 0.0 Å for Cu and 0.3 Å for Al", "note": "The lattice lengths are the unstrained crystal's, and the bare levels the strained film's.", "bare_work_function_eV": 4.28}, "fit": "3 cells of CuAl₂(211) on 2 of La₂Pd₂O₅(110), with [1-31] along [1-10], in 106.0 Å² and 270 atoms; the film is strained by +0.7% and −4.5% in the plane and +2.4% along its normal", "values": {"electron_barrier_eV": 0.57, "hole_barrier_eV": 2.29, "work_of_separation_J_per_m2": 2.42, "shortest_distance_across_A": 1.8, "interface_dipole_eV": 1.72}, "standard_errors": {"electron_barrier_eV": 0.2, "hole_barrier_eV": 0.2, "interface_dipole_eV": 0.2}, "definitions": {"electron_barrier_eV": "The substrate's conduction edge less the Fermi level.", "hole_barrier_eV": "The Fermi level less the substrate's valence edge.", "work_of_separation_J_per_m2": "The energy to part the interface into two relaxed slabs, with the film still strained.", "shortest_distance_across_A": "The shortest distance between an atom of the substrate and one of the film.", "interface_dipole_eV": "How far joining raises the film's levels against the substrate's, from where a common vacuum level puts them.", "standard_errors": "Rough allowances for tied endings, a field in a slab, charge in r²SCAN's bands or a semimetal's gap on the k-mesh. They aren't statistical, and leave out the method's own error."}, "search": ["the learned potential PET-MAD, with D3's dispersion, relaxed 32 placings of 2 pairs of endings, and has a work of separation of 2.40 J/m² for this one", "La₂Pd₂O₅ ends, before relaxing and in one cell of its face, in LaO₂, Pd at 0.5 Å, LaO₂ at 1.0 Å, Pd at 1.4 Å", "CuAl₂ ends, before relaxing and in one cell of its face, in CuAl, Al₂ at 0.6 Å, CuAl at 1.1 Å, CuAl at 2.4 Å"], "other_endings": ["in the same DFT with La₂Pd₂O₅ ending in La, O₂ at 1.1 Å, Pd at 1.6 Å, LaO₂ at 2.1 Å, which ranks 1.25 J/m² behind: electron barrier 0.98 eV, hole barrier 1.88 eV, dipole +3.18 eV and work of separation 1.17 J/m², with a bare ionisation energy of 2.98 eV for La₂Pd₂O₅ and Al–O nearest across (its joined cell's furthest atom, of La, moved 3.07 Å; less sure, for a rearranged joined cell)"], "bonding": "shortest distance across 1.80 Å (Al–O, the film's atom first); contacts within 1.17 times their covalent radii and 0.7 Å of both atoms' shortest: Al–O 7.5 per nm² at 1.80–1.95 Å, Al–Pd 4.7 per nm² at 2.47–2.73 Å, Cu–Pd 2.8 per nm² at 2.61–2.79 Å, Al–La 3.8 per nm² at 3.29–3.75 Å, Cu–La 3.8 per nm² at 3.35–3.94 Å", "structure": {"cell_A": [[0.0, 9.444, 0.0], [-11.222, 0.0, 0.0], [0.0, 0.0, 50.4]], "symbols": "O O La Pd O O La Pd O O Pd La O O Pd La O O O O La Pd O O La Pd O O Pd La O O Pd La O O O O La Pd O O La Pd O O Pd La O O Pd La O O O O La Pd O O La Pd O O Pd La O O Pd La O O O O La Pd O O La Pd O O Pd La O O Pd La O O O O La Pd O O La Pd O O Pd La O O Pd La O O O O La Pd O O La Pd O O Pd La O O Pd La O O O O La Pd O O La Pd O O Pd La O O Pd La O O O O La Pd O O La Pd O O Pd La O O Pd La O O O O La Pd O O La Pd O O Pd La O O Pd La O O Cu Al Al Al Al Cu Cu Al Al Al Al Cu Cu Al Al Al Al Cu Cu Al Al Al Al Cu Cu Al Al Al Al Cu Cu Al Al Al Al Cu Cu Al Al Al Al Cu Cu Al Al Al Al Cu Cu Al Al Al Al Cu Cu Al Al Al Al Cu Cu Al Al Al Al Cu Cu Al Al Al Al Cu Cu Al Al Al Al Cu Cu Al Al Al Al Cu Cu Al Al Al Al Cu", "substrate_atoms": 180, "positions_from_the_learned_potential_A": [[-4.16, 3.62, 7.7], [-1.45, 3.63, 7.7], [-5.61, 8.3, 7.85], [-2.81, 5.05, 8.09], [-1.41, 6.57, 8.47], [-4.2, 6.57, 8.48], [-2.81, 1.97, 8.73], [-5.61, 3.37, 9.03], [-1.38, 9.4, 9.24], [-4.23, 9.4, 9.23], [-5.61, 6.08, 9.88], [-2.81, 7.66, 10.19], [-4.23, 2.85, 10.48], [-1.38, 2.85, 10.48], [-2.81, 4.28, 10.86], [-5.61, 0.75, 11.15], [-1.44, 5.72, 11.3], [-4.18, 5.72, 11.3], [-4.18, 8.5, 12.27], [-1.43, 8.5, 12.27], [-5.61, 3.98, 12.42], [-2.81, 0.45, 12.8], [-1.36, 1.86, 13.18], [-4.25, 1.86, 13.18], [-2.81, 6.47, 13.4], [-5.61, 8.09, 13.69], [-1.4, 4.72, 14.14], [-4.21, 4.72, 14.14], [-5.61, 1.35, 14.6], [-2.81, 2.97, 14.88], [-4.25, 7.58, 15.11], [-1.36, 7.58, 15.11], [-2.81, 8.99, 15.49], [-5.61, 5.46, 15.89], [-1.45, 0.97, 16.01], [-4.17, 0.97, 16.01], [-4.17, 3.76, 17.0], [-1.45, 3.76, 17.0], [-5.61, 8.7, 17.12], [-2.81, 5.18, 17.52], [-1.36, 6.58, 17.9], [-4.25, 6.58, 17.9], [-2.81, 1.75, 18.13], [-5.61, 3.37, 18.41], [-1.4, 0.0, 18.87], [-4.21, 0.0, 18.87], [-5.61, 6.07, 19.32], [-2.81, 7.7, 19.61], [-4.25, 2.86, 19.83], [-1.36, 2.86, 19.83], [-2.81, 4.27, 20.22], [-5.61, 0.74, 20.62], [-1.45, 5.69, 20.73], [-4.17, 5.69, 20.73], [-4.17, 8.48, 21.73], [-1.45, 8.48, 21.73], [-5.61, 3.98, 21.84], [-2.81, 0.45, 22.24], [-1.36, 1.86, 22.62], [-4.25, 1.86, 22.62], [-2.81, 6.47, 22.85], [-5.61, 8.09, 23.14], [-1.4, 4.72, 23.59], [-4.21, 4.72, 23.59], [-5.61, 1.35, 24.04], [-2.81, 2.97, 24.33], [-4.25, 7.58, 24.55], [-1.36, 7.58, 24.55], [-2.81, 8.99, 24.94], [-5.6, 5.46, 25.31], [-1.44, 0.96, 25.47], [-4.17, 0.97, 25.47], [-4.16, 3.76, 26.47], [-1.45, 3.74, 26.48], [-5.56, 8.69, 26.55], [-2.8, 5.17, 27.0], [-1.38, 6.54, 27.47], [-4.15, 6.68, 27.33], [-2.82, 1.71, 27.54], [-5.62, 3.38, 27.84], [-1.36, 9.44, 28.45], [-4.19, 9.4, 28.46], [-5.62, 6.23, 28.63], [-2.78, 7.62, 29.18], [-4.24, 2.76, 29.21], [-1.34, 2.8, 29.21], [-4.34, 3.59, 31.21], [-5.66, 1.02, 29.92], [-1.39, 5.44, 30.41], [-4.47, 6.39, 30.31], [-9.77, 3.62, 7.7], [-7.06, 3.63, 7.7], [-0.0, 8.3, 7.85], [-8.42, 5.05, 8.09], [-7.02, 6.57, 8.47], [-9.81, 6.57, 8.48], [-8.42, 1.97, 8.73], [-11.22, 3.37, 9.03], [-6.99, 9.4, 9.24], [-9.84, 9.4, 9.23], [-0.0, 6.08, 9.88], [-8.42, 7.66, 10.19], [-9.84, 2.85, 10.48], [-6.99, 2.85, 10.48], [-8.42, 4.28, 10.86], [-11.22, 0.75, 11.15], [-7.05, 5.72, 11.3], [-9.79, 5.72, 11.3], [-9.79, 8.5, 12.27], [-7.04, 8.5, 12.27], [-0.0, 3.98, 12.42], [-8.42, 0.45, 12.8], [-6.97, 1.86, 13.18], [-9.86, 1.86, 13.18], [-8.42, 6.47, 13.4], [0.0, 8.09, 13.69], [-7.01, 4.72, 14.14], [-9.82, 4.72, 14.14], [0.0, 1.35, 14.6], [-8.42, 2.97, 14.88], [-9.86, 7.58, 15.11], [-6.97, 7.58, 15.11], [-8.42, 8.99, 15.49], [0.0, 5.46, 15.89], [-7.06, 0.97, 16.01], [-9.78, 0.97, 16.01], [-9.78, 3.76, 17.0], [-7.06, 3.76, 17.0], [0.0, 8.7, 17.12], [-8.42, 5.18, 17.52], [-6.97, 6.58, 17.9], [-9.86, 6.58, 17.9], [-8.42, 1.75, 18.13], [0.0, 3.37, 18.41], [-7.01, 0.0, 18.87], [-9.82, 0.0, 18.87], [0.0, 6.07, 19.32], [-8.42, 7.7, 19.61], [-9.86, 2.86, 19.83], [-6.97, 2.86, 19.83], [-8.42, 4.27, 20.22], [0.0, 0.74, 20.62], [-7.06, 5.69, 20.73], [-9.78, 5.69, 20.73], [-9.78, 8.48, 21.73], [-7.06, 8.48, 21.73], [0.0, 3.98, 21.84], [-8.42, 0.45, 22.24], [-6.97, 1.86, 22.62], [-9.86, 1.86, 22.62], [-8.42, 6.47, 22.85], [0.0, 8.09, 23.14], [-7.01, 4.72, 23.59], [-9.82, 4.72, 23.59], [0.0, 1.35, 24.04], [-8.42, 2.97, 24.33], [-9.86, 7.58, 24.55], [-6.97, 7.58, 24.55], [-8.42, 8.99, 24.94], [-0.01, 5.45, 25.32], [-7.04, 0.96, 25.46], [-9.8, 0.94, 25.46], [-9.78, 3.74, 26.42], [-7.06, 3.77, 26.43], [-0.02, 8.69, 26.57], [-8.44, 5.17, 26.9], [-6.99, 6.58, 27.17], [-9.92, 6.56, 27.36], [-8.39, 1.75, 27.48], [-11.18, 3.35, 27.81], [-6.99, 0.0, 28.35], [-9.8, 9.43, 28.37], [-0.0, 6.04, 28.85], [-8.38, 7.62, 28.9], [-9.78, 2.86, 29.2], [-7.04, 2.84, 29.2], [-8.38, 4.29, 29.71], [-11.1, 1.02, 29.92], [-7.0, 5.81, 30.03], [-9.69, 5.85, 30.16], [-4.25, 0.83, 42.7], [-0.75, 3.04, 42.35], [-3.66, 3.13, 42.2], [-2.7, 8.25, 42.31], [-1.92, 5.41, 41.84], [-2.12, 1.14, 41.66], [-3.87, 4.78, 40.34], [-4.08, 0.7, 40.15], [-10.86, 4.04, 39.86], [-2.26, 2.86, 39.77], [-1.53, 9.29, 39.43], [-1.82, 5.24, 39.22], [-11.04, 5.71, 38.0], [-3.83, 4.8, 37.79], [-3.13, 1.8, 37.46], [-1.97, 6.93, 37.39], [-1.28, 3.94, 37.0], [-1.58, 9.32, 36.8], [-3.29, 3.49, 35.48], [-11.04, 5.71, 35.42], [-2.78, 5.94, 35.24], [-1.78, 1.59, 35.02], [-4.55, 1.7, 34.24], [-1.24, 4.08, 34.35], [-10.38, 4.42, 33.2], [-3.63, 4.72, 33.14], [-2.44, 0.18, 32.52], [-1.13, 5.77, 32.21], [-2.06, 3.8, 30.4], [-2.23, 2.58, 32.67], [-7.99, 3.98, 42.7], [-4.49, 6.18, 42.35], [-7.4, 6.28, 42.2], [-6.44, 1.95, 42.31], [-5.66, 8.56, 41.84], [-5.86, 4.29, 41.66], [-7.61, 7.92, 40.34], [-7.82, 3.84, 40.15], [-3.38, 7.19, 39.86], [-6.0, 6.01, 39.77], [-5.27, 2.99, 39.43], [-5.56, 8.39, 39.22], [-3.56, 8.86, 38.0], [-7.57, 7.94, 37.79], [-6.87, 4.95, 37.46], [-5.71, 0.63, 37.39], [-5.0, 7.09, 37.01], [-5.23, 2.96, 36.84], [-7.02, 6.63, 35.63], [-3.6, 8.79, 35.3], [-6.49, 8.97, 35.09], [-5.56, 4.62, 35.09], [-8.41, 4.77, 34.76], [-4.96, 6.87, 34.31], [-2.83, 7.29, 33.12], [-7.28, 6.92, 33.17], [-6.22, 3.35, 32.77], [-5.01, 8.65, 32.7], [-5.75, 5.71, 31.33], [-8.11, 4.75, 32.33], [-0.51, 7.13, 42.7], [-8.23, 9.33, 42.35], [-11.14, 9.43, 42.2], [-10.18, 5.1, 42.31], [-9.4, 2.26, 41.84], [-9.6, 7.44, 41.66], [-0.13, 1.63, 40.34], [-0.34, 6.99, 40.15], [-7.12, 0.89, 39.86], [-9.74, 9.16, 39.77], [-9.01, 6.14, 39.43], [-9.3, 2.1, 39.22], [-7.3, 2.56, 38.0], [-0.09, 1.65, 37.79], [-10.61, 8.09, 37.46], [-9.45, 3.78, 37.39], [-8.75, 0.78, 37.06], [-9.03, 6.18, 36.83], [-10.79, 0.41, 35.66], [-7.16, 2.39, 35.36], [-10.31, 2.79, 35.1], [-9.3, 7.82, 34.91], [-0.99, 8.08, 34.67], [-8.73, 0.75, 34.52], [-6.72, 0.96, 33.08], [-11.11, 1.04, 33.18], [-9.81, 6.47, 31.84], [-8.81, 2.42, 32.63], [-8.89, 9.01, 32.31], [-0.38, 8.18, 32.25]], "relaxed_positions_A": [[-4.16, 3.62, 7.7], [-1.45, 3.63, 7.7], [-5.61, 8.3, 7.85], [-2.81, 5.05, 8.09], [-1.41, 6.57, 8.47], [-4.2, 6.57, 8.48], [-2.81, 1.97, 8.73], [-5.61, 3.37, 9.03], [-1.38, 9.4, 9.24], [-4.23, 9.4, 9.23], [-5.61, 6.08, 9.88], [-2.81, 7.66, 10.19], [-4.23, 2.85, 10.48], [-1.38, 2.85, 10.48], [-2.81, 4.28, 10.86], [-5.61, 0.75, 11.15], [-1.44, 5.72, 11.3], [-4.18, 5.72, 11.3], [-4.18, 8.5, 12.27], [-1.43, 8.5, 12.27], [-5.61, 3.98, 12.42], [-2.81, 0.45, 12.8], [-1.36, 1.86, 13.18], [-4.25, 1.86, 13.18], [-2.81, 6.47, 13.4], [-5.61, 8.09, 13.69], [-1.4, 4.72, 14.14], [-4.21, 4.72, 14.14], [-5.61, 1.35, 14.6], [-2.81, 2.97, 14.88], [-4.25, 7.58, 15.11], [-1.36, 7.58, 15.11], [-2.81, 8.99, 15.49], [-5.61, 5.46, 15.89], [-1.45, 0.97, 16.01], [-4.17, 0.97, 16.01], [-4.17, 3.76, 17.0], [-1.45, 3.76, 17.0], [-5.61, 8.7, 17.12], [-2.81, 5.18, 17.52], [-1.36, 6.58, 17.9], [-4.25, 6.58, 17.9], [-2.81, 1.75, 18.13], [-5.61, 3.37, 18.41], [-1.4, 0.0, 18.87], [-4.21, 0.0, 18.87], [-5.61, 6.07, 19.32], [-2.81, 7.7, 19.61], [-4.25, 2.86, 19.83], [-1.36, 2.86, 19.83], [-2.81, 4.27, 20.22], [-5.61, 0.74, 20.62], [-1.45, 5.69, 20.73], [-4.17, 5.69, 20.73], [-4.17, 8.48, 21.73], [-1.45, 8.48, 21.73], [-5.61, 3.98, 21.84], [-2.81, 0.45, 22.24], [-1.36, 1.86, 22.62], [-4.25, 1.86, 22.62], [-2.81, 6.47, 22.85], [-5.61, 8.09, 23.14], [-1.4, 4.72, 23.59], [-4.21, 4.72, 23.59], [-5.61, 1.35, 24.04], [-2.81, 2.97, 24.33], [-4.25, 7.58, 24.55], [-1.36, 7.58, 24.55], [-2.81, 8.99, 24.94], [-5.62, 5.49, 25.3], [-1.44, 0.95, 25.47], [-4.17, 0.96, 25.46], [-4.15, 3.79, 26.4], [-1.47, 3.79, 26.44], [-5.6, 8.73, 26.6], [-2.81, 5.21, 26.96], [-1.42, 6.62, 27.41], [-4.16, 6.68, 27.29], [-2.81, 1.73, 27.52], [-5.6, 3.43, 27.79], [-1.42, 9.46, 28.45], [-4.21, 9.46, 28.47], [-5.57, 6.11, 28.61], [-2.8, 7.65, 29.15], [-4.14, 2.97, 29.18], [-1.55, 2.98, 29.21], [-4.12, 1.9, 32.44], [-5.65, 1.2, 29.91], [-1.64, 5.47, 30.22], [-4.24, 5.51, 30.11], [-9.77, 3.62, 7.7], [-7.06, 3.63, 7.7], [-0.0, 8.3, 7.85], [-8.42, 5.05, 8.09], [-7.02, 6.57, 8.47], [-9.81, 6.57, 8.48], [-8.42, 1.97, 8.73], [-11.22, 3.37, 9.03], [-6.99, 9.4, 9.24], [-9.84, 9.4, 9.23], [-0.0, 6.08, 9.88], [-8.42, 7.66, 10.19], [-9.84, 2.85, 10.48], [-6.99, 2.85, 10.48], [-8.42, 4.28, 10.86], [-11.22, 0.75, 11.15], [-7.05, 5.72, 11.3], [-9.79, 5.72, 11.3], [-9.79, 8.5, 12.27], [-7.04, 8.5, 12.27], [-0.0, 3.98, 12.42], [-8.42, 0.45, 12.8], [-6.97, 1.86, 13.18], [-9.86, 1.86, 13.18], [-8.42, 6.47, 13.4], [0.0, 8.09, 13.69], [-7.01, 4.72, 14.14], [-9.82, 4.72, 14.14], [0.0, 1.35, 14.6], [-8.42, 2.97, 14.88], [-9.86, 7.58, 15.11], [-6.97, 7.58, 15.11], [-8.42, 8.99, 15.49], [0.0, 5.46, 15.89], [-7.06, 0.97, 16.01], [-9.78, 0.97, 16.01], [-9.78, 3.76, 17.0], [-7.06, 3.76, 17.0], [0.0, 8.7, 17.12], [-8.42, 5.18, 17.52], [-6.97, 6.58, 17.9], [-9.86, 6.58, 17.9], [-8.42, 1.75, 18.13], [0.0, 3.37, 18.41], [-7.01, 0.0, 18.87], [-9.82, 0.0, 18.87], [0.0, 6.07, 19.32], [-8.42, 7.7, 19.61], [-9.86, 2.86, 19.83], [-6.97, 2.86, 19.83], [-8.42, 4.27, 20.22], [0.0, 0.74, 20.62], [-7.06, 5.69, 20.73], [-9.78, 5.69, 20.73], [-9.78, 8.48, 21.73], [-7.06, 8.48, 21.73], [0.0, 3.98, 21.84], [-8.42, 0.45, 22.24], [-6.97, 1.86, 22.62], [-9.86, 1.86, 22.62], [-8.42, 6.47, 22.85], [0.0, 8.09, 23.14], [-7.01, 4.72, 23.59], [-9.82, 4.72, 23.59], [0.0, 1.35, 24.04], [-8.42, 2.97, 24.33], [-9.86, 7.58, 24.55], [-6.97, 7.58, 24.55], [-8.42, 8.99, 24.94], [0.0, 5.48, 25.33], [-7.05, 0.96, 25.46], [-9.79, 0.95, 25.46], [-9.79, 3.78, 26.46], [-7.07, 3.79, 26.41], [-0.01, 8.7, 26.63], [-8.43, 5.22, 26.93], [-6.98, 6.67, 27.25], [-9.89, 6.63, 27.37], [-8.44, 1.79, 27.53], [-11.26, 3.45, 27.85], [-7.01, 0.06, 28.4], [-9.84, 9.5, 28.41], [-0.04, 6.09, 28.84], [-8.4, 7.67, 29.0], [-9.83, 2.96, 29.2], [-7.01, 2.93, 29.16], [-8.38, 4.35, 29.7], [-11.23, 1.2, 29.93], [-6.91, 5.8, 30.06], [-9.7, 5.88, 30.16], [-4.2, 0.82, 42.74], [-0.7, 3.02, 42.38], [-3.61, 3.11, 42.24], [-2.65, 8.23, 42.34], [-1.87, 5.39, 41.88], [-2.07, 1.13, 41.7], [-3.82, 4.76, 40.38], [-4.03, 0.68, 40.19], [-10.81, 4.02, 39.9], [-2.21, 2.84, 39.8], [-1.48, 9.27, 39.46], [-1.77, 5.23, 39.25], [-10.99, 5.7, 38.04], [-3.78, 4.78, 37.83], [-3.07, 1.78, 37.5], [-1.92, 6.91, 37.43], [-1.23, 3.93, 37.04], [-1.52, 9.3, 36.84], [-3.24, 3.46, 35.6], [-11.02, 5.69, 35.45], [-2.77, 5.89, 35.2], [-1.81, 1.5, 34.95], [-4.74, 1.61, 34.81], [-1.21, 4.01, 34.46], [-10.5, 4.07, 32.99], [-3.54, 4.34, 33.1], [-2.27, 0.17, 32.4], [-1.23, 5.52, 32.0], [-2.88, 4.14, 29.84], [-1.61, 2.65, 32.52], [-7.94, 3.97, 42.74], [-4.44, 6.17, 42.38], [-7.35, 6.26, 42.24], [-6.39, 1.94, 42.34], [-5.61, 8.54, 41.88], [-5.81, 4.28, 41.7], [-7.56, 7.91, 40.38], [-7.77, 3.83, 40.19], [-3.33, 7.17, 39.9], [-5.95, 5.99, 39.8], [-5.22, 2.97, 39.46], [-5.51, 8.38, 39.25], [-3.51, 8.84, 38.04], [-7.52, 7.93, 37.83], [-6.81, 4.93, 37.5], [-5.66, 0.62, 37.43], [-4.96, 7.06, 37.02], [-5.22, 2.97, 36.89], [-6.99, 6.6, 35.58], [-3.52, 8.69, 35.36], [-6.53, 8.94, 35.11], [-5.47, 4.65, 35.13], [-8.48, 4.81, 34.66], [-4.94, 6.9, 34.28], [-2.79, 7.24, 33.07], [-7.25, 6.9, 33.06], [-6.17, 3.38, 32.88], [-4.89, 8.74, 32.68], [-5.62, 5.52, 31.31], [-8.11, 4.65, 32.28], [-0.46, 7.11, 42.74], [-8.18, 9.32, 42.38], [-11.09, 9.41, 42.24], [-10.13, 5.08, 42.34], [-9.35, 2.25, 41.88], [-9.55, 7.42, 41.7], [-0.08, 1.61, 40.38], [-0.29, 6.97, 40.19], [-7.07, 0.87, 39.9], [-9.69, 9.14, 39.8], [-8.96, 6.12, 39.46], [-9.25, 2.08, 39.25], [-7.25, 2.55, 38.04], [-0.04, 1.63, 37.83], [-10.56, 8.08, 37.5], [-9.4, 3.76, 37.43], [-8.68, 0.75, 37.06], [-8.97, 6.15, 36.84], [-10.74, 0.37, 35.69], [-7.28, 2.49, 35.44], [-10.25, 2.75, 35.14], [-9.27, 7.8, 34.9], [-0.95, 8.05, 34.67], [-8.7, 0.73, 34.5], [-6.67, 0.97, 33.09], [-11.02, 0.93, 33.21], [-9.88, 6.32, 31.9], [-8.74, 2.3, 32.52], [-8.92, 8.95, 32.27], [-0.4, 8.02, 32.23]], "largest_force_eV_per_A": 0.048}, "notes_on_the_results": {"warnings": ["The Fermi level has reached r²SCAN's own conduction band, whose carriers hold it back, so the barriers are less sure. The edges are read just behind the relaxed atoms.", "The joined cell has rearranged, moving an atom of Pd in La₂Pd₂O₅ by 3.9 Å and an atom of Al in CuAl₂ by 3.6 Å, and another search could end elsewhere.", "The crystals have begun to react or mix, and the values include that. These atoms have lost at least half of their shortest bonds to their own crystal, and are bonded to the other: 4 O of La₂Pd₂O₅ (from Pd to Al), 1 Pd of La₂Pd₂O₅ (from O to Al) and 1 Al of CuAl₂ (from Cu to O)."]}, "run_times": ["structure search with the learned potential PET-MAD and D3 (270 atoms): 943 s on 16 vCPUs (AMD EPYC).", "r²SCAN+rVV10 potentials and edges of a bulk crystal in our DFT code (18 atoms): 8 s on 16 vCPUs (AMD EPYC).", "HSE06 band edges of a bulk crystal in our DFT code (18 atoms): 20 s on 16 vCPUs (Intel Xeon).", "r²SCAN+rVV10 relaxation of a slab in our DFT code, 6 runs (90 to 270 atoms): 75 to 3,970 s each on 16 vCPUs (AMD EPYC, Intel Xeon).", "r²SCAN+rVV10 single point of a slab in our DFT code, 4 runs (180 to 270 atoms): 208 to 1,404 s each on 60 vCPUs (AMD EPYC, Intel Xeon).", "r²SCAN+rVV10 single point of a slab in our DFT code (90 atoms): 71 s on 16 vCPUs (AMD EPYC)."]}